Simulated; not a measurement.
{"formula": "CdGaSbSe", "space_group": "R3m", "property": "infrared spectrum", "method": {"name": "r²SCAN+rVV10, from the harmonic vibrations at Γ and the Born charges, with the response to a field in r²SCAN", "program": "dft", "known_error": "In our tests of r²SCAN on 200 measured infrared and Raman lines of 41 crystals, half of the frequencies were within 1.6% and nine in ten within 7%, soft ones worst, but no intensity was compared with a measurement."}, "notes": ["By symmetry, the optical modes are 3A1 + 3E, seen in both Raman and infrared spectra.", "Only a few kinds of bond are examined in naming a mode's motion, so it may also stretch others.", "The lines are at their harmonic, transverse frequencies. Stability away from Γ wasn't calculated. Intensities are areas, averaged over directions and for a mole of the formula as it's written. A relative one has the largest as 100. Brackets give the direction of the field that is absorbed. Only the main shares of the kinetic energy are given.", "The values leave out spin–orbit coupling.", "The remaining notes are on the crystal's structure and ground state.", "Without spin–orbit coupling, a narrow gap in r²SCAN+rVV10 of a compound of Sb, Te, Hg or Tl can be too wide as well as too narrow.", "With spin–orbit coupling a gap in r²SCAN+rVV10 is usually too narrow, so it needn't be nearer the real one than the gap without."], "caution": "Some of these results are doubtful; see the notes after them.", "values": {"infrared_active_lines": 6, "strongest_line_cm-1": 226, "its_intensity_km_per_mol": 193, "total_intensity_km_per_mol": 635, "highest_polar_longitudinal_frequency_cm-1": 247, "lines": [{"frequency_cm-1": 39, "symmetry": "E (⊥ c)", "relative_intensity": 0, "raman_active": true, "kinetic_energy": "Cd 35%, Sb 31%, Ga 18%"}, {"frequency_cm-1": 141, "symmetry": "A1 (∥ c)", "relative_intensity": 32, "raman_active": true, "kinetic_energy": "Cd 52%, Se 31%, Ga 17%"}, {"frequency_cm-1": 162, "symmetry": "E (⊥ c)", "relative_intensity": 94, "raman_active": true, "kinetic_energy": "Se 64%, Cd 35%"}, {"frequency_cm-1": 173, "symmetry": "A1 (∥ c)", "relative_intensity": 4, "raman_active": true, "kinetic_energy": "Sb 66%, Cd 18%"}, {"frequency_cm-1": 226, "symmetry": "A1 (∥ c)", "relative_intensity": 100, "raman_active": true, "kinetic_energy": "Ga 63%, Se 35%", "motion": "stretches Ga–Se"}, {"frequency_cm-1": 227, "symmetry": "E (⊥ c)", "relative_intensity": 97, "raman_active": true, "kinetic_energy": "Ga 64%, Sb 36%", "motion": "stretches Ga–Sb"}]}, "structure": {"cell": {"a": 4.305, "c": 21.238}, "sites": [["Cd", "3a", 0, 0, 0], ["Ga", "3a", 0, 0, 0.4956], ["Sb", "3a", 0, 0, 0.8692], ["Se", "3a", 0, 0, 0.3799]], "relaxed_in": "r²SCAN+rVV10", "starting_structure": "a guess, made by putting other elements into a structure that a learned potential had relaxed, and scaling its cell"}, "ground_state": {"method": "r²SCAN+rVV10", "program": "dft", "energy_above_hull_meV_per_atom": 13, "magnetic_order": "none"}, "notes_on_the_results": {"notes": ["The second strongest line, at 227 cm⁻¹, is 97% as strong as the strongest, so a small error could make them change places.", "The Born charges, as means over directions and each element's atoms, are 2.16 for Cd, 2.10 for Ga, −1.69 for Sb and −2.58 for Se. A line's dipole needn't follow from the mean Born charges, since their principal values run from −1.90 to −1.26 for Sb and from −3.30 to −2.21 for Se."]}, "run_times": {"this_property": ["r²SCAN+rVV10 finite-difference Γ-point phonons with their ground state (4 atoms, 392 k-points): 27 s on 16 vCPUs (AMD EPYC).", "r²SCAN DFPT permittivity and Born charges with their ground state (4 atoms, 392 k-points, further k-points of its own for the field's response): 45 s on 16 vCPUs (AMD EPYC).", "Together these used 19 vCPU-minutes."]}}